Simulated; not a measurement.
{"material": "amorphous Ge₂₀S₈₀", "family": "chalcogenide glasses", "design": {"Ge": 20, "As": 0, "Sb": 0, "Si": 0, "Ga": 0, "chalcogens": {"S": 100}}, "nominal_atomic_percent": {"Ge": 20, "S": 80.0}, "method": "One small cell of this glass, which a learned potential quenched from the melt. r²SCAN-D3 in the DFT code relaxed the atoms without spin, in a cell whose volume the potential had set, and HSE06 was run on the result. A gap lies between a cell's highest filled and lowest empty levels at Γ. The gap without tail states leaves about four orbitals per hundred atoms out of each band. The formation energy is from the elements' crystals, with no correction. The quench is many orders of magnitude faster than any real melt's, and the glass has no hydrogen or pores, so a deposited film may be denser or lighter. This composition may crystallise or unmix when it is really melted. In tests r²SCAN-D3 lowered the potential's resting cells by 20 to 75 meV/atom, so the potential's structures are approximate.", "check_against_measurements": "None of these values has been checked against measurements.", "atoms_in_the_cell": {"Ge": 16, "S": 64}, "shows_crystalline_order": false, "formation_energy_ev_per_atom": -0.138, "r2scan_gap_ev": 2.027, "r2scan_gap_without_tail_states_ev": 2.389, "hse06_gap_ev": 2.781, "hse06_gap_without_tail_states_ev": 3.149, "relaxation": {"converged": true, "steps": 32, "energy_change_ev": -2.146, "largest_force_left_ev_per_angstrom": 0.06}, "structure_from_the_learned_potential": {"cubic_cell_side_angstrom": 13.32, "positions_angstrom": {"Ge": [[1.41, 0.748, 5.682], [0.792, 10.664, 2.265], [10.152, 4.73, 6.895], [2.934, 12.272, 0.028], [12.649, 6.554, 8.203], [7.988, 6.957, 0.739], [0.66, 6.979, 11.183], [12.747, 4.244, 12.781], [3.197, 2.5, 8.452], [2.078, 7.61, 3.246], [8.387, 11.827, 8.455], [1.47, 0.319, 10.364], [8.816, 9.726, 1.417], [2.642, 8.875, 0.054], [3.875, 12.688, 7.663], [12.44, 0.077, 3.902]], "S": [[7.471, 5.52, 2.385], [7.845, 2.818, 11.517], [4.629, 5.648, 4.348], [0.806, 1.525, 3.659], [4.971, 1.172, 8.296], [6.396, 11.098, 9.212], [3.311, 12.928, 5.518], [3.735, 8.287, 1.928], [7.753, 6.032, 12.011], [12.697, 0.526, 9.539], [10.618, 2.543, 7.249], [7.456, 0.25, 3.401], [12.217, 11.872, 2.286], [2.7, 7.062, 12.083], [8.695, 10.862, 11.575], [12.302, 6.414, 12.555], [13.015, 12.648, 5.942], [6.801, 8.839, 1.028], [7.444, 1.16, 12.636], [9.468, 12.355, 10.342], [3.806, 10.493, 12.324], [10.522, 6.015, 8.686], [8.97, 1.829, 8.247], [1.616, 3.904, 13.234], [0.033, 9.03, 10.459], [8.229, 0.289, 7.085], [13.212, 5.926, 6.116], [0.66, 6.2, 2.194], [9.014, 10.458, 3.542], [9.354, 11.478, 0.116], [0.9, 5.593, 9.458], [4.368, 0.685, 0.115], [5.696, 0.35, 11.89], [12.929, 8.785, 8.457], [6.69, 4.306, 12.36], [11.427, 5.467, 5.201], [6.056, 4.242, 8.566], [9.338, 0.367, 2.594], [9.812, 3.796, 0.987], [11.885, 3.388, 10.874], [8.081, 4.952, 6.049], [8.138, 9.125, 6.356], [0.882, 9.319, 4.057], [9.329, 4.746, 2.789], [9.048, 8.675, 4.597], [9.564, 10.177, 7.434], [1.424, 2.484, 7.088], [2.423, 2.323, 10.55], [6.572, 2.057, 2.96], [2.297, 11.988, 9.085], [11.812, 3.395, 1.314], [0.525, 9.48, 0.375], [5.337, 10.993, 7.447], [5.77, 2.604, 4.81], [7.023, 5.773, 7.615], [10.486, 1.206, 4.086], [4.071, 3.622, 4.421], [2.639, 11.912, 2.227], [10.01, 7.89, 0.96], [1.007, 12.93, 12.447], [11.804, 1.371, 11.184], [1.737, 4.469, 1.885], [4.031, 4.586, 8.221], [2.978, 6.624, 5.074]]}}, "structure_relaxed_by_dft": {"cubic_cell_side_angstrom": 13.32, "positions_angstrom": {"Ge": [[1.685, 0.61, 5.751], [0.931, 10.684, 2.177], [10.23, 4.018, 6.85], [3.368, 12.194, 0.177], [12.51, 6.196, 7.862], [7.592, 7.541, 1.323], [0.254, 6.998, 10.882], [12.691, 4.151, 12.624], [3.472, 2.59, 8.474], [1.957, 7.514, 2.989], [8.477, 11.439, 8.782], [1.831, 0.349, 10.529], [8.612, 10.247, 1.774], [2.488, 8.893, 13.072], [4.261, 12.816, 7.737], [12.688, 0.029, 3.992]], "S": [[7.882, 5.795, 2.744], [5.55, 3.934, 11.835], [4.607, 5.585, 3.612], [1.058, 1.49, 3.807], [5.312, 1.392, 8.202], [6.39, 11.062, 9.52], [3.602, 12.863, 5.604], [3.526, 7.968, 1.496], [6.532, 6.904, 12.758], [13.009, 0.194, 9.865], [11.069, 2.031, 7.583], [7.741, 0.539, 2.91], [12.52, 12.079, 2.17], [2.38, 7.43, 11.411], [8.218, 10.705, 11.884], [12.073, 6.288, 12.378], [13.295, 12.479, 5.953], [6.611, 9.347, 2.213], [6.91, 2.351, 12.284], [9.772, 11.274, 10.624], [3.947, 10.405, 12.298], [10.403, 5.658, 8.358], [9.496, 1.355, 8.708], [1.541, 4.114, 13.255], [12.358, 8.639, 9.902], [8.433, 0.015, 7.528], [13.18, 5.129, 6.025], [0.276, 6.219, 2.284], [9.584, 10.969, 3.675], [8.424, 11.896, 0.227], [0.667, 5.442, 9.357], [5.132, 0.143, 0.661], [5.933, 0.62, 12.088], [12.885, 8.405, 7.929], [5.345, 5.277, 0.004], [11.381, 4.775, 5.072], [6.079, 4.915, 8.572], [9.681, 0.706, 2.454], [9.697, 3.964, 0.646], [11.922, 3.123, 10.793], [8.111, 3.631, 6.226], [8.274, 9.072, 6.09], [0.865, 9.258, 3.894], [9.786, 5.358, 2.267], [9.689, 9.142, 4.628], [9.259, 9.539, 7.848], [1.589, 2.181, 7.321], [2.721, 2.379, 10.569], [7.136, 2.576, 2.867], [2.763, 12.092, 9.237], [11.537, 3.182, 0.999], [0.47, 9.66, 0.242], [5.639, 11.088, 7.568], [5.695, 2.671, 4.358], [7.06, 5.304, 6.814], [10.715, 1.06, 4.261], [4.109, 3.539, 3.425], [2.93, 11.634, 2.292], [9.6, 8.439, 0.926], [1.584, 13.239, 12.719], [11.991, 1.13, 11.365], [1.193, 4.409, 1.952], [4.057, 4.748, 8.163], [3.153, 6.55, 4.664]]}}, "run_times": ["a learned potential's quench at 0.5 K/ps in LAMMPS, 4 melts to a run, 4 runs (400 atoms): 4,743 to 6,612 s each on 4 vCPUs (AMD EPYC, Intel Xeon).", "a learned potential's quench of 6 small cells in LAMMPS (80 atoms): 203 s on 4 vCPUs (Intel Xeon).", "r²SCAN-D3 relaxation, 6 runs (80 atoms): 106 to 481 s each on 16 vCPUs (AMD EPYC, Intel Xeon).", "r²SCAN-D3 single point, 6 runs (80 atoms): 7 to 10 s each on 16 vCPUs (AMD EPYC, Intel Xeon).", "HSE06 single point, 6 runs (80 atoms): 22 to 48 s each on 16 vCPUs (AMD EPYC, Intel Xeon)."]}